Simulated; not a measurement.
{"film": "amorphous Ga₂O₃", "defect": "an added O₂ molecule", "series": "O₂ molecules in amorphous Ga₂O₃, from site to site", "method": "Plane-wave PAW DFT in our DFT code, at the one k-point (¼, ¼, ¼) and at the film's own fixed lattice. r²SCAN found the structures, with the middle of a smooth cutoff at 330 eV in the searches and then at 540 eV. HSE06, DD-PBE0 and HISS are single points at those structures, at 510 eV. DD-PBE0 has 1/ε∞ = 0.307 of exact exchange, by the film's calculated ε∞, and HISS is a double range-separated hybrid. An even number of electrons was relaxed without spin, and then tested for a lower magnetic state in r²SCAN, but not in the hybrids. \"HSE06, relaxed\" is no single point, but has each structure converged again in HSE06. At each charge DFT relaxed starting structures about the site. Where a first round of those gave a form of the wanted sort, with an even number of electrons, a learned potential proposed more. The lowest form of that sort was taken, which needn't be the lowest in the cell. Where hops were searched, it then settled, step by step, into any lower minimum that it reaches with its charge kept, either over less than 0.2 eV or, if that minimum is no hop away, by a way no higher than its lowest hop. The film wasn't annealed about it. The two added O stay bonded: as a molecule at 0, a superoxide at −1 and a peroxide at −2. Unlike other even forms, the molecule was relaxed with spin, as a triplet, and has to keep at least 1.4 of its spin of 2 on its own atoms. Two separate added O may lie lower, and so may the charge −4, as two oxide ions. The first starts lay within about 3.5 Å of the chosen O, and were followed wherever they relaxed to. No dispersion correction was added, which would lower a molecule's energy in the film. Its turning and rattling are treated as harmonic vibrations, which is crude in a wide void. A hop moves the defect by over 1.5 Å, or changes which anions are bonded to each other. It keeps its charge all the way, and in r²SCAN has a barrier back of at least 0.15 eV. Ways on which the charge leaves for a band weren't aimed at, and don't count. A hop may only cross the void that it's in, and leaving that can take several times as much, so the lowest doesn't show how mobile it is. It starts beside its cell's widest void, so the barriers to leaving that are probably higher than those between narrower places. Only the triplet's moves to other voids were aimed at, and at most sites only to those in which the molecule has at least 1.6 of its spin. That shuts out narrow voids, and any where it shares its spin with the film's O. A way counts if it keeps 1.4 at every minimum, though it may have less at a saddle. Splitting, or bonding to the film's O as a singlet, may be easier. A hop's barrier is r²SCAN's highest saddle over the start, with no zero-point energy or correction for images. Where it has several, those within 0.1 eV of that one were tested too, and some lower ones, as where its prefactor is large. Its rate adds the waiting time over any of them that lengthens the wait by a quarter or more in some method. An untested one may still be the slowest. A rate is along that one way, and counts no time in any minimum but the start. A hop's end may fall further. A single hop may be undone, so these aren't the activation energies of diffusion. Climbing-image nudged elastic bands (NEBs) ran towards the likeliest neighbouring minima. A saddle was sought at each hump, and any that converged was relaxed down both sides, until saddles, or NEBs with no hump, joined the two ends, or a few rounds had run. The lowest hops found are given, with each sort of end in turn. Rates are from harmonic transition-state theory with quantum modes and no thermal expansion, times Skodje and Truhlar's tunnelling factor for a parabolic barrier. A prefactor is one saddle's rate divided by exp(−barrier/kT), so it includes the zero-point energy, which the barrier leaves out. Every method's rate has r²SCAN's prefactor, in which any other mode within 15 cm⁻¹ of zero counts as 15. The modes are the whole cell's, at the lower cutoff. Structures and charges are r²SCAN's. A way that was still unjoined after a few rounds of NEBs was dropped, unless those put it under every joined hop, in which case more were run. In, Ga and Zn count as bonded to O, F or N within 2.65, 2.35 and 2.5 Å, and to Cl within 0.35 more. Two anions are bonded within 2.1 Å, or 2.3 with Cl. A metal's count of O leaves out an added O₂. Its bond to O is broken or made if it passes that length by 0.15 Å on both sides.", "film's_making": "The film is modelled by 8 cubic, periodic and stoichiometric cells of 180 atoms, with no surface and no hydrogen of their own. A learned potential cooled each from a melt, at 10 K/ps from 1,900 to 700 K, at no pressure. r²SCAN relaxed the cells to zero pressure, though a cube keeps a shear stress of about 1 GPa, and aged them: it put a vacancy (neutral, and +2) or a proton at each O, or a hydride beside each metal atom, relaxed, undid that and relaxed again, and kept any form that was over 0.04 eV lower with no O–O or metal–metal bond. A wider search can still find lower ones. A sputtered or ALD film isn't made so, and its structure may differ.", "known_errors": "At 14 sites of seven such defects in two compositions, r²SCAN's search was repeated with about twice the starts and paths. Two, of F and Cl in an O's place, found lower starts and hadn't ended. Of the others' 14 lowest barriers, eight stayed within 0.05 eV, and six fell, by 3 to 23%, so a lower hop is often missed. Converged again in cells four times as large, in r²SCAN at the lower cutoff, 13 barriers moved by 0.06 eV (root mean square; 4% of their mean), and one of them by about 20%. Another, which moves 26 atoms, didn't converge there. At the same structures, 94 r²SCAN barriers, none of them O₂'s, differed in VASP by 0.05 eV (root mean square; 4% of their mean), and the oxide ion's by 9%. Against the RPA at the same structures, 131 barriers of F, Cl, N₂ and the oxide ion differed by 8% in r²SCAN, 4% in HSE06, 5% in DD-PBE0 and 14% in HISS (root mean squares, over their mean of 1.3 eV). These defects' prefactors weren't tested, and nor was the harmonic approximation.", "lab_check": "We know of no measured barrier or rate that is surely this defect's, so these values are unchecked.", "cell": {"atoms": "Ga72 O108", "side_Å": 12.74, "film's_density_g/cm³": 5.26}, "site": "cell 3, site 82, an O that was chosen beside its cell's widest void", "charges": [{"charge": "0", "start": {"it_is": "a triplet O₂ molecule", "bonds": ["O–O at 1.216 Å"], "its_anions": [{"atom": "O", "its_metals_(and_how_many_O_each_has)": "none", "Bader_charge_e": -0.03, "spin": 0.95}, {"atom": "O", "its_metals_(and_how_many_O_each_has)": "none", "Bader_charge_e": -0.1, "spin": 0.86}]}, "other_charges'_lowest_forms,_with_electrons_at_the_conduction_edge": {"−1": {"away_Å": 0.7, "over_this_start,_with_that_move_but_no_barrier_eV": {"r²SCAN": -0.81, "HSE06": -1.04, "DD-PBE0": -1.55, "HISS": -1.42, "HSE06, relaxed": -1.05}}, "−2": {"away_Å": 6.8, "over_this_start,_with_that_move_but_no_barrier_eV": {"r²SCAN": -2.1, "HSE06": -2.62, "DD-PBE0": -3.69, "HISS": -3.51, "HSE06, relaxed": -2.66}}}, "search": "12 relaxations at neighbouring places, 17 NEBs and 8 saddles, some of which may be the same", "hops": "None with a converged saddle, and its charge and spin kept all the way, was found within about 3.5 eV, which doesn't show that there is none.", "notes": ["In r²SCAN, HSE06, DD-PBE0, HISS and relaxed HSE06, another charge's lowest form lies under this one, so it may sooner change its charge in a film that has free electrons. Doing so in place may take more."]}], "note_on_the_runs": "A run of rough relaxations has up to four, with the time of all and the steps of the longest.", "run_times": ["rough r²SCAN relaxations of a search, in our DFT code, 3 runs (182 atoms): 831 to 3,552 s each on 8 vCPUs (AMD EPYC, Intel Xeon).", "rough r²SCAN bands, with their saddles and descents, in our DFT code, 17 runs (182 atoms): 845 to 8,661 s each on 8 vCPUs (AMD EPYC, Intel Xeon)."]}